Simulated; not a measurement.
{"formula": "Ba2AlS4", "space_group": "P2_1/m", "property": "orbital make-up of the electronic states", "method": {"name": "r²SCAN+rVV10, with Löwdin's projections of the states", "program": "our DFT code", "known_error": "In our tests on 61 crystals, our DFT code and VASP agreed within 0.05 eV on a centre and 1 point on a share nine times in ten, but another choice of orbitals often changes a share by 10 to 60% of itself, and typically moves a centre by 0.1 eV, or by 0.3 for an early metal's d and 0.7 for a metal's p."}, "notes": ["Our DFT code projects the states on free atoms' orbitals, made orthogonal by Löwdin's method, and our own script averages over energy, so counts and shares are approximate.", "A shell's centre is the mean energy of the middle 80% of its filled states, over all its element's atoms, and its marks are the means around their 10% and 90% points. Its count includes its share of the bonds, so a formally empty shell has one too.", "Energies are from the Fermi level, and states are counted down to −17 eV. A shell may have gaps between its marks, so its centre is a mean and needn't be a level. Weight in a distant band can pull a mark far out, and the centre too.", "Densities of states are of both spins, and are converged to about 5%, except beside narrow peaks and in dips. Those at the Fermi level are averaged over about 0.1 eV, so beside a steep edge they take in its tail.", "The rest of the states lies in shells that aren't named, such as most elements' outer s, or in no orbital, as between the atoms. Most metals' empty p shells aren't projected on, so their neighbours' counts and shares take in part of that weight.", "The empty d shell of Ba is projected on for the shares, and not for the counts.", "The d shell of Ba is wide enough to take in part of the neighbours' states, so its weight at the Fermi level can be too high.", "These states are calculated without spin–orbit coupling, which would split Ba 5p."], "caution": "The crystal's structure or ground state is in some doubt; see the notes after the results.", "structure": {"cell": {"a": 7.075, "b": 6.011, "c": 9.165, "beta": 108.3}, "sites": [["Ba", "2e", 0.2019, 0.25, 0.4279], ["Ba", "2e", 0.2801, 0.25, 0.9488], ["Al", "2e", 0.74, 0.25, 0.8014], ["S", "2e", 0.8778, 0.25, 0.0542], ["S", "2e", 0.9282, 0.25, 0.6466], ["S", "4f", 0.494, 0.5112, 0.7262]], "relaxed_in": "r²SCAN+rVV10", "starting_structure": "a guess, made by putting other elements into a known structure and scaling its cell"}, "values": {"filled_shells": {"Ba 5p": {"electrons_per_atom": 6.0, "centre_eV": -12.02, "lower_mark_eV": -13.0, "upper_mark_eV": -11.0}, "Al 3p": {"electrons_per_atom": 1.8, "centre_eV": null, "lower_mark_eV": null, "upper_mark_eV": -2.2}, "S 3p": {"electrons_per_atom": 5.0, "centre_eV": -1.96, "lower_mark_eV": -4.0, "upper_mark_eV": -0.8}}, "states_at_the_fermi_level_per_eV_per_atom": 0.078, "mean_states_per_eV_per_atom_in_ranges_from_the_fermi_level": {"−1.5 to 0 eV": 0.79, "−0.3 to 0 eV": 0.1, "0 to 0.3 eV": 0.081, "0 to 1.5 eV": 0.095}, "shares_at_the_fermi_level_percent": {"S 3p": 89, "Ba 5d": 3, "Al 3p": 1, "the rest": 7}, "states_at_the_fermi_level_per_eV_per_atom_of_its_element": {"Ba 5d": 0.009, "Al 3p": 0.008, "S 3p": 0.12}}, "ground_state": {"method": "r²SCAN+rVV10", "program": "our DFT code", "energy_above_hull_meV_per_atom": 90, "magnetic_order": "none"}, "notes_on_the_results": {"notes": ["Part of Al 3p lies far down, among the s bands, which pull its lower mark down to −12.9 eV, and can pull its centre too, which comes out at −6.66 eV, so neither is given as a value.", "Within 1.5 eV of the Fermi level the density of states, per eV and atom and averaged over about 0.1 eV, is highest (1.55) at −1.45 eV. It stays above half of that from −2.43 to −0.63 eV, which reaches beyond those 1.5 eV. Within 1.5 eV of the Fermi level it is lowest (0.000) at the upper end of that range.", "The remaining notes are on the crystal's structure and ground state.", "The crystal lies 90 meV per atom above another structure of this formula, one built by analogy with a form of Ba₂InS₄, in space group P-1."]}, "run_times": {"this_property": ["Our DFT code, r²SCAN+rVV10 single point with density of states, 6 runs (14 atoms, 880-point k-mesh for the density of states, spin-polarised): from 1.7 min (144 k-points) to 2.5 min (432 k-points) on 16 vCPUs (AMD EPYC), summing to 12 min.", "Of these, the runs added for the analysis of the shells (methods run: r²SCAN+rVV10) used 98 vCPU-minutes.", "Of these, the runs added for the analysis of the Fermi level (methods run: r²SCAN+rVV10) used 96 vCPU-minutes.", "A calculation may also rest on runs that weren't added for it."]}}